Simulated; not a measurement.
{"property": "how strain changes a point defect's energies", "host": "zinc-blende GaAs", "formula": "GaAs", "defect": "an interstitial Ru", "symbol": "Ru_i", "method": "Plane-wave PAW DFT, in a supercell of 256 sites with one k-point away from Γ, Gaussian smearing of 0.01 eV and no symmetry, at 0 K and without vibrations, dispersion or spin–orbit coupling. Each charge starts from its own lowest site, structure and spin, which a search of many sites, rebonded shapes and random moves had found in r²SCAN and HSE06, without strain. HSE06 relaxed the atoms to 0.005 eV/Å without strain, and to 0.01 at each strain of the series. DD-r²SCAN and r²SCAN each moved the atoms again, without strain. Each method has its own lattice and elastic constants, and its cutoff's middle is 390 eV in HSE06, 450 eV in DD-r²SCAN and 450 eV in r²SCAN. DD-r²SCAN is a dielectric-dependent global hybrid on r²SCAN, whose 8.6% of exact exchange is the inverse of r²SCAN's optical permittivity. G₀W₀ gives only the slope of the host's gap, on r²SCAN's orbitals and lattice and among 6×6×6 k-points, and warned that its gap or screening isn't converged. Each relaxed cell was searched for lower electronic states, with an open shell's net spin held. A strained one starts from the unstrained structure and magnetic order, so another form may come lower under strain. Dipoles come from the stress less the perfect supercell's, averaged over the defect's own symmetry. Charged formation energies have Kumagai and Oba's correction, with r²SCAN's static permittivity and its slope in the strain. Their dipoles take the band edge's own slope, in place of the program's estimated offset.", "known_error": "Against measurements, and as a share of their mean size, HSE06 missed the volumes of 12 dopants in Si, Ge, GaAs and diamond by 20% on average, the pressure shifts of 16 levels in Si, Ge, GaAs and InP by 19%, and the traceless dipoles of 6 defects in Si and diamond by 26%, with every clear sign right. Most of those levels' shifts are largely the band's own. No other host was checked, and so no oxide or nitride.", "definitions": "Strain and stress are positive in tension. The conventional cell's a lies along x and its b in the plane of x and y, and tensors are listed as xx, yy, zz, yz, xz and xy. The elastic dipole is minus the formation energy's slope in the strain, with the atoms' chemical potentials fixed. The relaxation volume is that energy's slope in the pressure, where 1 Å³ is 6.24 meV/GPa. It's the crystal's change of volume at a fixed number of sites. An atom's listed neighbours are only its nearest, and may leave out bonds that are over about a tenth longer. A charged defect's values depend on where its electrons go, and have the Fermi level tied to the valence band's top unless they name the conduction band. Where a strain splits either edge, dipoles and slopes take its mean, while the series takes the highest valence state and the lowest conduction one. Under biaxial strain the crystal is a film on the named plane with a free face, and under uniaxial stress a bar along the named direction with free sides, both by linear elasticity. Slopes are for the printed orientation under each equivalent plane or direction. The series takes at each sign the one that lowers the energy most, as if the defect could turn. Each charge is oriented and turned by itself, so the difference of two charges' printed slopes needn't be a level's.", "notes": [], "host_crystal": {"space_group": "F-43m", "a_b_c_Å": {"HSE06": [5.684, 5.684, 5.684], "DD-r²SCAN": [5.658, 5.658, 5.658], "r²SCAN": [5.668, 5.668, 5.668]}, "volume_per_atom_Å3": {"HSE06": 22.95, "DD-r²SCAN": 22.64, "r²SCAN": 22.76}, "bulk_modulus_GPa": {"HSE06": 72, "DD-r²SCAN": 75, "r²SCAN": 72}, "elastic_constants_in_HSE06_GPa": {"C11": 117, "C12": 50, "C44": 60}, "band_gap_eV": {"HSE06": 1.28, "DD-r²SCAN": 1.4, "r²SCAN": 0.96}, "gap_under_pressure_meV_per_GPa": {"HSE06": 117.0, "DD-r²SCAN": 113.9, "r²SCAN": 110.7, "G₀W₀": 123.9}, "dipole_to_add_per_unit_charge_for_the_conduction_band_in_HSE06_eV": [8.4, 8.4, 8.4, 0.0, 0.0, 0.0]}, "states": [{"charge": 2, "net_spin_μB": 0, "structure_in_HSE06": {"point_group_within_0.04_Å": "-43m", "in_words": "One Ru lies between the sites, with 4 Ga at 2.63 Å and 6 As at 2.79 Å.", "nearest_atoms_Å": ["Ru 0.00 0.00 0.00", "Ga 1.52 -1.52 1.52", "Ga -1.52 -1.52 -1.52", "Ga 1.52 1.52 -1.52", "Ga -1.52 1.52 1.52", "As 0.00 -2.79 0.00", "As 2.79 0.00 0.00", "As -2.79 0.00 0.00", "As 0.00 2.79 0.00", "As 0.00 0.00 2.79", "As 0.00 0.00 -2.79"]}, "Bader_charges_and_volumes_in_HSE06": "Ru +0.04 e and 18.1 Å³; the perfect host's As -0.82 e and 29.4 Å³; the perfect host's Ga +0.82 e and 16.5 Å³", "elastic_dipole_eV": {"HSE06": [2.9, 2.9, 2.9, 0.0, 0.0, 0.0], "DD-r²SCAN": [3.4, 3.4, 3.4, 0.0, 0.0, 0.0], "r²SCAN": [3.5, 3.5, 3.5, 0.0, 0.0, 0.0]}, "relaxation_volume_Å3": {"HSE06": 6.4, "DD-r²SCAN": 7.2, "r²SCAN": 7.8}, "relaxation_volume_with_the_Fermi_level_at_the_conduction_band_Å3": {"HSE06": 43.9, "DD-r²SCAN": 43.7, "r²SCAN": 43.2}, "slopes_of_the_formation_energy": {"meV_per_%_of_biaxial_strain": {"(0 0 1), (0 1 0), (1 0 0)": {"HSE06": -33, "DD-r²SCAN": -39, "r²SCAN": -40}}, "meV_per_%_of_strain_under_uniaxial_stress": {"[1 1 0], [1 -1 0], [1 0 -1], [0 1 1], [0 1 -1], [1 0 1]": {"HSE06": -16, "DD-r²SCAN": -19, "r²SCAN": -20}}}}, {"charge": 1, "net_spin_μB": 1, "structure_in_HSE06": {"point_group_within_0.04_Å": "-42m", "in_words": "One Ru lies between the sites, with 4 Ga at 2.59 Å, 4 As at 2.78 Å and 2 As at 2.93 to 2.94 Å. The largest moments, in μB, are 0.77 on Ru.", "nearest_atoms_Å": ["Ru 0.00 0.00 0.00", "Ga 1.46 -1.46 1.56", "Ga -1.46 -1.46 -1.56", "Ga 1.46 1.46 -1.56", "Ga -1.46 1.46 1.56", "As -2.78 0.00 0.00", "As 0.00 -2.78 0.00", "As 2.78 0.00 0.00", "As 0.00 2.78 0.00", "As 0.00 0.00 2.94", "As 0.00 0.00 -2.93"]}, "Bader_charges_and_volumes_in_HSE06": "Ru -0.04 e and 18.5 Å³", "elastic_dipole_eV": {"HSE06": [1.1, 1.1, 6.8, 0.0, 0.0, 0.0], "DD-r²SCAN": [1.6, 1.6, 7.4, 0.0, 0.0, 0.0], "r²SCAN": [1.6, 1.6, 7.3, 0.0, 0.0, 0.0]}, "relaxation_volume_Å3": {"HSE06": 6.7, "DD-r²SCAN": 7.5, "r²SCAN": 7.8}, "relaxation_volume_with_the_Fermi_level_at_the_conduction_band_Å3": {"HSE06": 25.4, "DD-r²SCAN": 25.8, "r²SCAN": 25.6}, "slopes_of_the_formation_energy": {"meV_per_%_of_biaxial_strain": {"(0 0 1)": {"HSE06": 36, "DD-r²SCAN": 32, "r²SCAN": 30}, "(0 1 0), (1 0 0)": {"HSE06": -70, "DD-r²SCAN": -76, "r²SCAN": -76}}, "meV_per_%_of_strain_under_uniaxial_stress": {"[1 1 0], [1 -1 0]": {"HSE06": 18, "DD-r²SCAN": 16, "r²SCAN": 15}, "[1 0 -1], [0 1 1], [0 1 -1], [1 0 1]": {"HSE06": -34, "DD-r²SCAN": -38, "r²SCAN": -37}}}}, {"charge": 0, "net_spin_μB": 2, "structure_in_HSE06": {"point_group_within_0.04_Å": "-43m", "in_words": "One Ru lies between the sites, with 4 Ga at 2.55 Å and 6 As at 2.87 Å. The largest moments, in μB, are 1.50 on Ru.", "nearest_atoms_Å": ["Ru 0.00 0.00 0.00", "Ga 1.47 -1.47 1.47", "Ga -1.47 1.47 1.47", "Ga -1.47 -1.47 -1.47", "Ga 1.47 1.47 -1.47", "As 0.00 0.00 -2.87", "As 0.00 -2.87 0.00", "As 2.87 0.00 0.00", "As -2.87 0.00 0.00", "As 0.00 2.87 0.00", "As 0.00 0.00 2.87"]}, "Bader_charges_and_volumes_in_HSE06": "Ru -0.13 e and 18.8 Å³", "elastic_dipole_eV": {"HSE06": [3.9, 3.9, 3.9, 0.0, 0.0, 0.0], "DD-r²SCAN": [4.5, 4.5, 4.5, 0.0, 0.0, 0.0], "r²SCAN": [4.4, 4.4, 4.4, 0.0, 0.0, 0.0]}, "relaxation_volume_Å3": {"HSE06": 8.7, "DD-r²SCAN": 9.6, "r²SCAN": 9.7}, "slopes_of_the_formation_energy": {"meV_per_%_of_biaxial_strain": {"(0 0 1), (0 1 0), (1 0 0)": {"HSE06": -45, "DD-r²SCAN": -51, "r²SCAN": -50}}, "meV_per_%_of_strain_under_uniaxial_stress": {"[1 1 0], [1 -1 0], [1 0 -1], [0 1 1], [0 1 -1], [1 0 1]": {"HSE06": -22, "DD-r²SCAN": -25, "r²SCAN": -25}}}}], "levels": [{"transition": "(+2/+1)", "above_the_valence_band_eV": {"HSE06": 0.24, "DD-r²SCAN": 0.22, "r²SCAN": 0.11}, "growth_of_its_distance_from_the_valence_band_meV_per_GPa": {"HSE06": 2, "DD-r²SCAN": 2, "r²SCAN": 0}, "growth_of_its_distance_from_the_conduction_band_meV_per_GPa": {"HSE06": 116, "DD-r²SCAN": 112, "r²SCAN": 110}}, {"transition": "(+1/0)", "above_the_valence_band_eV": {"HSE06": 0.59, "DD-r²SCAN": 0.53, "r²SCAN": 0.38}, "growth_of_its_distance_from_the_valence_band_meV_per_GPa": {"HSE06": 13, "DD-r²SCAN": 13, "r²SCAN": 12}, "growth_of_its_distance_from_the_conduction_band_meV_per_GPa": {"HSE06": 104, "DD-r²SCAN": 101, "r²SCAN": 99}}], "agreement_of_the_methods": "Each of the defect's volumes and slopes has 3 methods. Of the 16 that aren't close to zero, they agree on every sign, and their range is a median 11% of the largest size. They agree on the order of the charges' volumes.", "series_in_HSE06": {"hydrostatic_pressure": {"volume_change_%": [-1.5, 0.0, 1.5], "pressure_GPa": [1.12, 0.0, -1.04], "band_gap_eV": [1.413, 1.285, 1.158], "charge_+2": {"change_in_formation_energy_meV": [44, 0, -39], "the_same_at_the_conduction_band_meV": [300, 0, -293], "mean_distance_from_Ru_to_its_4_nearest_Ga_Å": [2.628, 2.634, 2.64]}, "charge_+1": {"change_in_formation_energy_meV": [46, 0, -42], "the_same_at_the_conduction_band_meV": [175, 0, -169], "mean_distance_from_Ru_to_its_4_nearest_Ga_Å": [2.584, 2.59, 2.597]}, "charge_0": {"change_in_formation_energy_meV": [61, 0, -57], "mean_distance_from_Ru_to_its_4_nearest_Ga_Å": [2.541, 2.548, 2.554]}, "(+2/+1)_above_the_valence_band_eV": [0.24, 0.238, 0.235], "(+1/0)_above_the_valence_band_eV": [0.608, 0.593, 0.579]}, "biaxial_strain_on_(0 0 1)_unless_another_is_named": {"strain_%": [-2.0, -1.0, 0.0, 1.0, 2.0], "stress_GPa": [-2.67, -1.29, 0.0, 1.2, 2.32], "volume_change_per_unit_strain": 1.15, "band_gap_eV": [1.392, 1.342, 1.285, 1.114, 0.947], "rise_of_the_valence_top_beyond_its_mean_slope_meV": [82, 39, 0, 72, 141], "what_spin–orbit_coupling_would_add_to_that_rise_meV": [1, 1, 0, -29, -48], "charge_+2": {"change_in_formation_energy_meV": [230, 110, 0, 112, 216], "the_same_at_the_conduction_band_meV": [445, 225, 0, -230, -459], "mean_distance_from_Ru_to_its_4_nearest_Ga_Å": [2.624, 2.629, 2.634, 2.639, 2.644]}, "charge_+1": {"plane": ["(0 0 1)", "(0 0 1)", null, "(0 1 0)", "(0 1 0)"], "change_in_formation_energy_meV": [1, 0, 0, -4, -14], "the_same_at_the_conduction_band_meV": [108, 57, 0, -174, -352], "mean_distance_from_Ru_to_its_4_nearest_Ga_Å": [2.581, 2.585, 2.59, 2.596, 2.602]}, "charge_0": {"change_in_formation_energy_meV": [87, 44, 0, -46, -95], "mean_distance_from_Ru_to_its_4_nearest_Ga_Å": [2.538, 2.543, 2.548, 2.553, 2.558]}, "(+2/+1)_above_the_valence_band_eV": [0.008, 0.127, 0.238, 0.123, 0.008], "(+1/0)_above_the_valence_band_eV": [0.679, 0.638, 0.593, 0.551, 0.512]}, "uniaxial_stress_along_[1 1 0]_unless_another_is_named": {"strain_%": [-1.0, 0.0, 1.0], "stress_GPa": [-1.25, 0.0, 1.19], "volume_change_per_unit_strain": 0.56, "band_gap_eV": [1.27, 1.285, 1.2], "rise_of_the_valence_top_beyond_its_mean_slope_meV": [59, 0, 34], "what_spin–orbit_coupling_would_add_to_that_rise_meV": [-24, 0, -7], "charge_+2": {"change_in_formation_energy_meV": [134, 0, 52], "the_same_at_the_conduction_band_meV": [104, 0, -118], "mean_distance_from_Ru_to_its_4_nearest_Ga_Å": [2.632, 2.634, 2.637]}, "charge_+1": {"direction": ["[1 1 0]", null, "[1 0 -1]"], "change_in_formation_energy_meV": [40, 0, -2], "the_same_at_the_conduction_band_meV": [25, 0, -87], "mean_distance_from_Ru_to_its_4_nearest_Ga_Å": [2.588, 2.59, 2.593]}, "charge_0": {"change_in_formation_energy_meV": [21, 0, -23], "mean_distance_from_Ru_to_its_4_nearest_Ga_Å": [2.545, 2.548, 2.55]}, "(+2/+1)_above_the_valence_band_eV": [0.144, 0.238, 0.183], "(+1/0)_above_the_valence_band_eV": [0.574, 0.593, 0.572]}}, "run_times": ["HSE06 relaxation and search for lower states of the perfect supercell, in the DFT code (256 atoms): 90 s on one H200.", "HSE06 relaxation and search for lower states, in the DFT code, 3 runs (257 atoms): 105 to 140 s each on one H200.", "HSE06 relaxations and searches for lower states under strain of the perfect supercell, in the DFT code, 5 runs (256 atoms): 169 to 315 s each on one H200.", "HSE06 relaxations and searches for lower states under strain, in the DFT code (257 atoms): 1,083 s on one H100.", "HSE06 relaxations and searches for lower states under strain, in the DFT code, 2 runs (257 atoms): 688 to 799 s each on one H200.", "DD-r²SCAN relaxation and search for lower states of the perfect supercell, in the DFT code (256 atoms): 122 s on one H200.", "DD-r²SCAN relaxation and search for lower states, in the DFT code, 3 runs (257 atoms): 118 to 168 s each on one H200.", "r²SCAN relaxation and search for lower states of the perfect supercell, in the DFT code (256 atoms): 281 s on 32 vCPUs (AMD EPYC).", "r²SCAN relaxation and search for lower states, in the DFT code, 3 runs (257 atoms): 603 to 973 s each on 32 vCPUs (AMD EPYC, Intel Xeon)."]}